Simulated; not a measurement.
{"series": "Adsorption of the methylaluminium chlorides on bare GaN(10-10)", "what_changes": "the number of Cl", "about": "These values are gathered from the members' own records, and the series may have further members that aren't given here. A pair of members is compared in the methods that have both. The methods disagree on it if two put it in opposite orders, each by more than any stated margin, and it's otherwise too close to tell if one is within that margin. Signs are counted likewise. A percentage is null where the mean size is within the margin. Agreement between methods doesn't show that they're right.", "quantities": [{"quantity": "adsorption energy, in eV", "methods_and_checks": ["Plane-wave PAW DFT, with one adsorbate in a periodic slab's cell. A learned potential proposed the poses, r²SCAN+rVV10 relaxed the best, and the other functionals took its lowest structure, which they relaxed again on metals and left as it was elsewhere, so another form may be lower in them. Each value is for the lowest structure found in which the adsorbate stays whole, counted from the clean slab and the free adsorbate, and is negative for binding. A member that reacted in every start, or in effect in its lowest structure, is missing. Reactions weren't searched for and no barrier was calculated, so a member with no remark on a lower product may be only metastable too. Members can also differ in their cell, as each one's coverage shows, and unlike surfaces in their slab's thickness and in how fully they're ended."], "members": [{"member": "AlMe3", "note": "1.0 per nm²; Al bonded to the surface's N at 1.89 Å, with 1 Al–C bond much stretched; counted from the monomer, though its vapour can be largely dimers; the search also met a lower product of a reaction, at -3.42 eV in r²SCAN+rVV10; its class is unchecked against measurements; its own record has a doubt", "rev-vdW-DF2": -2.15, "RPBE-D3": -2.1, "HSE06-D3": -2.6, "ωB97M-V": -2.5}, {"member": "AlMe2Cl", "note": "1.0 per nm²; Al bonded to the surface's N at 1.91 Å; counted from the monomer, though its vapour can be largely dimers; the search also met a lower product of a reaction, at -3.60 eV in r²SCAN+rVV10; its class is unchecked against measurements", "r²SCAN+rVV10": -2.95, "rev-vdW-DF2": -2.62, "RPBE-D3": -2.57, "HSE06-D3": -3.19, "ωB97M-V": -3.05}, {"member": "AlCl3", "note": "1.0 per nm²; Al bonded to the surface's N at 2.02 Å; counted from the monomer, though its vapour can be largely dimers; the search also met a lower product of a reaction, at -3.55 eV in r²SCAN+rVV10; its class is unchecked against measurements", "r²SCAN+rVV10": -3.46, "rev-vdW-DF2": -3.12, "RPBE-D3": -3.06, "HSE06-D3": -3.75, "ωB97M-V": -3.59}]}]}